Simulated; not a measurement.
{"material": "F-43m InP(100) on P4/nmm BaZrN₂(001)", "family": "junctions of semiconductors and insulators", "design": {"substrate": "BaZrN2", "film": "InP", "fit": 1}, "method": "One abrupt interface between two stoichiometric slabs in vacuum, at 0 K, with the film strained to the substrate. Each crystal was relaxed beforehand in r²SCAN+rVV10 in VASP. The learned potential PET-MAD ranked its faces and endings, and with D3 chose the arrangement, and but for a ferromagnet set the film's thinning and inner displacements and each slab's far face, which DFT holds as they are. r²SCAN+rVV10 in our DFT code (PAW, 480 eV, dipole correction) relaxed up to 6 Å on each side of the interface, and the same atoms of each slab alone, for up to three pairs of endings. The values are those of the pair with the highest work of separation less what its two cuts cost in the potential. Band edges are those of the unstrained bulk crystals in HSE06, plus any spin–orbit shift from r²SCAN in VASP, lined up by the atoms' potentials in each slab's middle, and followed to the interface along any field there.", "check_against_measurements": {"summary": "The valence offsets were compared with published measurements on 103 pairs, whatever face was measured, and the conduction offsets on 40, many of them derived from measured gaps. They were 0.91 and 0.93 eV off (root mean square). Half of the valence offsets were within 0.38 eV, but 19 missed by over 1 eV, and the worst by 3.9 eV. Sorted afterwards, those with a face that is said to be made neutral by a partly filled plane, or with a warning of a field, did no better than predicting no change, and those with a gap of over 6 eV were about 1.2 eV off. The work and the dipole are unchecked. About a fifth of the library was added after this comparison: most of its magnets, ordered alloys and semimetals, every crystal of over 24 atoms, and those with Pr, Nd or a noble gas.", "properties": {"valence offset": {"bar": "missed, with a mean error in a change of 0.92 eV, against a bar of 0.35 and 1.76 for predicting no change", "least_change_taken_as_resolved": "0.95 eV"}, "conduction offset": {"bar": "missed, with a mean error in a change of 0.70 eV, against a bar of 0.35 and 1.42 for predicting no change", "least_change_taken_as_resolved": "0.95 eV"}}}, "known_limit": "Where a line on other endings gives only their values, their warnings weren't printed. Such an ending may have a field, charge in its bands, next to no gap or rearranged atoms, as about half of those in a test of junctions did. Our DFT code often warns that a k-mesh, which is shifted off Γ, lacks the crystal's symmetry. For 107 bulk crystals with that warning, the HSE06 gaps were within 0.1 eV of VASP's. Its effect on the slabs is untested.", "warnings": ["Nothing tests whether the two crystals would react, or whether this interface could be grown. Other faces, endings or oxygen contents can give very different values."], "caution": "Some of these results are doubtful; see the notes after them.", "substrate": {"formula": "BaZrN2", "space_group": "P4/nmm", "lattice_lengths_A": [4.163, 4.163, 8.362], "face": "(001)", "cells_in_the_ending": 1, "outer_planes_before_relaxing": "BaN, Zr at 2.2 Å, N₂ at 2.9 Å", "hse06_gap_eV": 1.98, "spin_orbit_coupling_included": true, "bare_ionisation_energy_eV": 2.73, "bare_electron_affinity_eV": 0.74}, "film": {"formula": "InP", "space_group": "F-43m", "lattice_lengths_A": [5.886, 5.886, 5.886], "face": "(100)", "cells_in_the_ending": 2, "outer_planes_before_relaxing": "P, In₂ at 1.5 Å, P₂ at 2.9 Å", "hse06_gap_eV": 1.38, "spin_orbit_coupling_included": true, "bare_ionisation_energy_eV": 6.59, "bare_electron_affinity_eV": 5.21}, "fit": "2 cells of InP(100) on 2 of BaZrN₂(001), with [001] along [110], in 34.7 Å² and 80 atoms; the film is strained by +0.0% and +0.0% in the plane and +0.0% along its normal", "values": {"valence_offset_eV": 0.29, "conduction_offset_eV": -0.31, "work_of_separation_J_per_m2": 1.6, "shortest_distance_across_A": 1.72, "interface_dipole_eV": 4.15, "alignment": "straddling (type I), with the lower conduction edge in InP and the higher valence edge in InP"}, "standard_errors": {"work_of_separation_J_per_m2": 0.18, "valence_offset_eV": 0.08, "conduction_offset_eV": 0.08, "interface_dipole_eV": 0.8, "shortest_distance_across_A": 0.23}, "definitions": {"valence_offset_eV": "The film's valence edge less the substrate's.", "conduction_offset_eV": "The film's conduction edge less the substrate's.", "work_of_separation_J_per_m2": "The energy to part the interface into two relaxed slabs, with the film still strained.", "shortest_distance_across_A": "The shortest distance between an atom of the substrate and one of the film.", "interface_dipole_eV": "How far joining raises the film's levels against the substrate's, from where a common vacuum level puts them.", "standard_errors": "Rough allowances for tied endings, a field in a slab or charge in r²SCAN's bands. They aren't statistical, and leave out the method's own error."}, "search": ["the learned potential PET-MAD, with D3's dispersion, relaxed 32 placings of 2 pairs of endings, and has a work of separation of 1.47 J/m² for this one", "BaZrN₂ ends, before relaxing and in one cell of its face, in BaN, Zr at 2.2 Å, N₂ at 2.9 Å", "InP(100) is made neutral by a partly filled outer plane, and ends, before relaxing and in 2 cells of its face, in P, In₂ at 1.5 Å, P₂ at 2.9 Å"], "other_endings": ["in the same DFT with InP ending in In, P₂ at 1.5 Å, In₂ at 2.9 Å, which ranks 0.03 J/m² behind: valence offset +0.13 eV, conduction offset −0.47 eV, dipole +2.55 eV and work of separation 1.23 J/m²", "another pair of endings ties with the first, in this ranking or in the potential's alone, so its values could have come first"], "bonding": "shortest distance across 1.72 Å (P–N, the film's atom first); contacts within 1.17 times their covalent radii and 0.7 Å of both atoms' shortest: P–N 2.9 per nm² at 1.72 Å, In–Ba 11.5 per nm² at 3.64–3.69 Å", "structure": {"cell_A": [[4.163, 4.163, 0.0], [-4.163, 4.163, 0.0], [0.0, 0.0, 61.44]], "symbols": "Ba N Zr N N Zr N Ba Ba N Zr N N Zr N Ba Ba N Zr N N Zr N Ba Ba N Zr N N Zr N Ba Ba N Zr N N Zr N Ba Ba N Zr N N Zr N Ba P In In P P In In P P In In P P In In P P In In P P In In P P In In P P In In P", "substrate_atoms": 48, "positions_from_the_learned_potential_A": [[0.01, 2.08, 6.6], [-2.09, 4.16, 6.95], [-2.08, 4.16, 8.92], [0.0, 8.32, 9.66], [-2.08, 6.24, 9.66], [-0.0, 2.08, 10.38], [0.0, 2.08, 12.37], [-2.08, 4.16, 12.55], [0.0, 2.08, 15.1], [-2.08, 4.16, 15.28], [-2.08, 4.16, 17.27], [0.0, 0.0, 18.01], [2.08, 2.08, 18.01], [0.0, 2.08, 18.74], [0.0, 2.08, 20.73], [-2.08, 4.16, 20.91], [0.0, 2.08, 23.46], [-2.08, 4.16, 23.64], [-2.08, 4.17, 25.64], [0.0, 0.03, 26.35], [2.05, 2.08, 26.35], [-0.0, 2.08, 27.11], [0.0, 2.08, 29.17], [-2.09, 4.14, 29.55], [0.01, 6.24, 6.6], [2.08, 4.16, 6.95], [2.08, 4.16, 8.92], [0.0, 4.16, 9.66], [2.08, 6.24, 9.66], [-0.0, 6.24, 10.38], [0.0, 6.24, 12.37], [2.08, 4.16, 12.55], [0.0, 6.24, 15.1], [2.08, 4.16, 15.28], [2.08, 4.16, 17.27], [0.0, 4.16, 18.01], [2.08, 6.24, 18.01], [0.0, 6.24, 18.74], [0.0, 6.24, 20.73], [2.08, 4.16, 20.91], [0.0, 6.24, 23.46], [2.08, 4.16, 23.64], [2.08, 4.16, 25.64], [0.0, 4.13, 26.35], [-2.05, 2.08, 26.35], [0.0, 6.25, 27.08], [0.01, 6.27, 28.98], [2.09, 4.16, 29.54], [0.02, 6.25, 54.84], [0.03, 7.85, 53.01], [0.03, 4.63, 53.02], [2.11, 4.16, 51.61], [-2.05, 4.16, 51.61], [-2.03, 2.08, 50.12], [-2.07, 6.24, 50.12], [0.03, 6.23, 48.65], [0.03, 2.07, 48.65], [-4.13, 4.15, 47.18], [0.03, 4.15, 47.18], [2.11, 4.15, 45.71], [-2.05, 4.15, 45.71], [-2.05, 2.07, 44.23], [-2.05, 6.23, 44.23], [0.03, 6.23, 42.76], [0.03, 2.07, 42.76], [-4.13, 4.15, 41.29], [0.03, 4.15, 41.29], [2.11, 4.15, 39.82], [-2.05, 4.15, 39.82], [-2.05, 2.07, 38.35], [-2.05, 6.23, 38.35], [0.03, 6.23, 36.88], [0.03, 2.07, 36.88], [-4.13, 4.18, 35.41], [0.02, 4.13, 35.41], [2.11, 4.15, 33.93], [-2.05, 4.16, 33.92], [1.65, 6.23, 32.5], [-1.56, 6.23, 32.49], [0.02, 2.08, 30.89]], "relaxed_positions_A": [[0.01, 2.08, 6.6], [-2.09, 4.16, 6.95], [-2.08, 4.16, 8.92], [0.0, 8.32, 9.66], [-2.08, 6.24, 9.66], [0.0, 2.08, 10.38], [0.0, 2.08, 12.37], [-2.08, 4.16, 12.55], [0.0, 2.08, 15.1], [-2.08, 4.16, 15.28], [-2.08, 4.16, 17.27], [0.0, 0.0, 18.01], [2.08, 2.08, 18.01], [0.0, 2.08, 18.74], [0.0, 2.08, 20.73], [-2.08, 4.16, 20.91], [0.0, 2.08, 23.46], [-2.08, 4.16, 23.64], [-2.08, 4.16, 25.63], [-0.0, 0.03, 26.34], [2.04, 2.08, 26.36], [-0.0, 2.08, 27.11], [-0.01, 2.08, 29.17], [-2.1, 4.15, 29.47], [0.01, 6.24, 6.6], [2.08, 4.16, 6.95], [2.08, 4.16, 8.92], [0.0, 4.16, 9.66], [2.08, 6.24, 9.66], [0.0, 6.24, 10.38], [0.0, 6.24, 12.37], [2.08, 4.16, 12.55], [0.0, 6.24, 15.1], [2.08, 4.16, 15.28], [2.08, 4.16, 17.27], [0.0, 4.16, 18.01], [2.08, 6.24, 18.01], [0.0, 6.24, 18.74], [0.0, 6.24, 20.73], [2.08, 4.16, 20.91], [0.0, 6.24, 23.46], [2.08, 4.16, 23.64], [2.08, 4.16, 25.63], [-0.0, 4.14, 26.35], [-2.05, 2.08, 26.36], [-0.01, 6.25, 27.08], [-0.0, 6.26, 29.0], [2.07, 4.17, 29.47], [0.04, 6.23, 54.81], [0.05, 7.83, 52.98], [0.05, 4.62, 52.98], [2.13, 4.14, 51.58], [-2.03, 4.14, 51.57], [-2.01, 2.06, 50.08], [-2.05, 6.22, 50.08], [0.05, 6.22, 48.61], [0.05, 2.06, 48.61], [-4.11, 4.14, 47.14], [0.05, 4.14, 47.14], [2.13, 4.14, 45.67], [-2.03, 4.14, 45.67], [-2.03, 2.06, 44.2], [-2.03, 6.22, 44.2], [0.05, 6.22, 42.73], [0.05, 2.06, 42.73], [-4.11, 4.14, 41.26], [0.05, 4.14, 41.26], [2.13, 4.14, 39.79], [-2.03, 4.14, 39.79], [-2.03, 2.06, 38.31], [-2.03, 6.22, 38.31], [0.05, 6.22, 36.84], [0.05, 2.06, 36.84], [-4.11, 4.17, 35.36], [0.05, 4.11, 35.36], [2.13, 4.13, 33.89], [-2.03, 4.15, 33.89], [1.72, 6.22, 32.46], [-1.51, 6.22, 32.44], [0.02, 2.12, 30.89]], "largest_force_eV_per_A": 0.065}, "notes_on_the_results": {"warnings": ["The slab of InP carries a field, by which its levels are put 0.28 eV higher at the interface than in its middle. The values are less sure for that.", "Alone, the slab of InP has states deep in its gap, as a face that isn't fully reconstructed does. Its bare levels, the dipole and the work may therefore be far from a real surface's."]}, "run_times": ["structure search with the learned potential PET-MAD and D3 (80 atoms): 140 s on 16 vCPUs (AMD EPYC).", "r²SCAN+rVV10 potentials and edges of a bulk crystal in our DFT code, 2 runs (2 to 8 atoms): 4 to 13 s each on 16 vCPUs (AMD EPYC, Intel Xeon).", "HSE06 band edges of a bulk crystal in our DFT code, 2 runs (2 to 8 atoms): 19 to 23 s each on 16 vCPUs (AMD EPYC, Intel Xeon).", "r²SCAN+rVV10 relaxation of a slab in our DFT code, 5 runs (32 to 80 atoms): 63 to 610 s each on 16 vCPUs (AMD EPYC).", "r²SCAN+rVV10 single point of a slab in our DFT code, 5 runs (32 to 80 atoms): 15 to 415 s each on 16 vCPUs (AMD EPYC, Intel Xeon)."]}